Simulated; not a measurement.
{"formula": "Ca3WN3", "space_group": "Cmcm", "property": "magnetic ground state among collinear orders", "method": {"name": "r²SCAN", "program": "dft", "known_error": "On metals with no moment on V to Ni or in an f shell in our tests, it told rightly whether a magnet has a net moment or is an antiferromagnet in 4 of 7, gave moments to 7 of 18 that have no magnetic order, and made weak magnets' moments several times too large. Its competing phases and elements may have used any of our builds. Put on one zero, their energies agreed within 0.13 meV per atom in nine of ten, but about one magnetic run in fifty ended in another state."}, "notes": ["The values with spin–orbit coupling rest on a further run, with no atom moved and the spins started along c. All the others leave it out.", "The polarisation is averaged over about 0.1 eV."], "caution": "Some of these results are doubtful; see the notes after them.", "structure": {"cell": {"a": 8.582, "b": 10.424, "c": 5.167}, "sites": [["Ca", "4c", 0, 0.11, 0.25], ["Ca", "8g", 0.2132, 0.3873, 0.25], ["W", "4c", 0, 0.694, 0.25], ["N", "4c", 0, 0.8741, 0.25], ["N", "8g", 0.2011, 0.6209, 0.25]], "relaxed_in": "r²SCAN", "starting_structure": "a guess, made by putting other elements into another crystal's structure, and relaxing or resizing it with learned potentials"}, "values": {"magnetic_order": "ferromagnetic", "kind_of_order_is_decided_in_this_method": false, "net_moment_μB_per_formula_unit": 0.49, "magnetisation_T": 0.05, "spin_polarisation_at_fermi_level_percent": 23, "with_spin_orbit": {"net_spin_moment_μB_per_formula_unit": 0.39}, "without_it_on_the_same_k_points": {"net_spin_moment_μB_per_formula_unit": 0.41}, "list_of_orders": [{"order": "parallel spins", "energy_meV_per_magnetic_atom": 0}, {"order": "no moments", "energy_meV_per_magnetic_atom": 10.1}]}, "ground_state": {"method": "r²SCAN", "program": "dft", "energy_above_hull_meV_per_atom": 22}, "notes_on_the_results": {"notes": ["By their coarse meshes of k-points, the list's energies can be several meV off.", "Learned potentials relaxed some other structures of this formula and put them higher, and DFT didn't calculate them, so one may still be lower.", "The magnetic order is undecided, since a rougher run with opposed spins, which are slight within the atomic spheres, ended near or below parallel spins and wasn't followed up. The values are for the lowest of the other states. The moment lies between the atoms. DFT often gives a metal weak moments that the real one lacks, so this one's may not be real.", "No state is clearly lower than this one, of those found from eight collinear starts. The list's distances and energies, per Ca, are from rougher runs with fewer k-points, on the structure relaxed from parallel spins. With the two compared states relaxed and with the full k-points, the best other state lies 9.7 meV per Ca higher. Most of the moment lies outside the spheres of the atoms that count as magnetic, so these energies aren't couplings between those atoms' spins. One rougher run, whose opposed spins are slight within the atomic spheres, ended 1.0 meV per Ca below parallel spins, and isn't counted among the other states. So parallel spins may lead by less or not at all."]}}